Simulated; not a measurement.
{"formula": "K2Zn5P4", "space_group": "Cmcm", "property": "effective masses", "method": {"name": "r²SCAN without spin–orbit coupling or phonons, as the bare bands' conductivity masses, averaged over each edge's carriers at 300 K", "program": "The DFT code and BoltzTraP2 26.3.1", "known_error": "In our tests against HSE06 with spin–orbit coupling, r²SCAN's mean masses were 8% off for the electrons of 12 semiconductors and 13% off for the holes of nine, which were mostly too light."}, "notes": ["A carrier's mass is the harmonic mean over directions.", "The distance to the next band is the least at one k-point, among the states within 0.1 eV of the edge.", "Coordinates of k are in the reciprocal axes of the conventional cell.", "The remaining notes are on the crystal's structure and ground state.", "The gap in r²SCAN is typically 20 to 30% too narrow, by our tests."], "structure": {"cell": {"a": 11.178, "b": 6.822, "c": 11.243}, "sites": [["K", "8e", 0.2135, 0, 0], ["Zn", "4c", 0, 0.012, 0.25], ["Zn", "8f", 0, 0.3431, 0.6065], ["Zn", "8g", 0.1461, 0.3857, 0.25], ["P", "8f", 0, 0.2807, 0.0998], ["P", "8g", 0.1565, 0.7587, 0.25]], "relaxed_in": "r²SCAN", "starting_structure": "a guess, made by putting other elements into another crystal's structure, and relaxing or resizing it with learned potentials"}, "values": {"electron_mass_mₑ": 0.25, "electron_masses_by_direction_mₑ": {"along a": 0.2, "along c": 0.26, "along b": 0.3}, "electron_density_of_states_mass_mₑ": 0.38, "effective_density_of_conduction_states_at_300_K_per_cm3": 5.8e+18, "conduction_bottom_at": "near k = (1, 0.3, 0)", "distance_to_the_next_conduction_band_eV": 0.23, "hole_mass_mₑ": 0.54, "hole_masses_by_direction_mₑ": {"along a": 0.27, "along b": 1.0, "along c": 1.2}, "hole_density_of_states_mass_mₑ": 1.4, "effective_density_of_valence_states_at_300_K_per_cm3": 4.1e+19, "valence_top_at": "near k = (0, 0, 0.33)", "distance_to_the_next_valence_band_eV": 0.0}, "ground_state": {"method": "r²SCAN", "program": "dft", "energy_above_hull_meV_per_atom": 0, "magnetic_order": "none"}, "run_times": {"this_property": ["r²SCAN single point with band energies, 6 runs (22 atoms, 24 k-points): from 10 s (bands at 32 k-points) to 68 s (bands at 320 k-points) on 16 vCPUs (Intel Xeon), summing to 3.5 min.", "r²SCAN single point with band energies (22 atoms, 24 k-points, bands at 1 k-point): 12 s on 4 vCPUs (Intel Xeon).", "BoltzTraP2, band interpolation and Boltzmann transport (22 atoms, 6 bands, 667 irreducible k-points): 10 s on 4 vCPUs (AMD EPYC).", "Together these used 57 vCPU-minutes."]}}